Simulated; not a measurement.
{"formula": "Fr3As2Br9", "space_group": "P-3m1", "property": "Bader charges", "method": {"name": "r²SCAN+rVV10, with Bader's analysis of the density", "program": "our DFT code", "known_error": "In our tests on over 100 crystals, our DFT code's and VASP's mean charges of an element differed by 0.01 e in the median, and by about 0.3 e at most, in perchlorates, where our DFT code's match a calculation with all the electrons."}, "notes": ["Sites are numbered by element in the order of the structure's list, and are given only where an element's atoms differ by 0.05 e or more.", "A Bader charge is not an oxidation state: in a salt it's usually smaller, and in an alloy it also counts how the atoms share the space.", "Our own script averages the atoms' charges, and gives any maximum of the density on a bond between two like atoms of a non-metal or metalloid to those atoms.", "The values leave out spin–orbit coupling.", "The remaining notes are on the crystal's structure and ground state.", "Nearly all the compounds of Fr from which the hull is built are copies of like elements' compounds, so a missing competing phase is likelier than usual.", "The gap of a halide in r²SCAN+rVV10 is typically 25 to 35% too narrow, by our tests."], "structure": {"cell": {"a": 7.707, "c": 9.436}, "sites": [["Fr", "1a", 0, 0, 0], ["Fr", "2d", "1/3", "2/3", 0.3247], ["As", "2d", "1/3", "2/3", 0.8126], ["Br", "3e", 0.5, 0, 0], ["Br", "6i", 0.1751, 0.8249, 0.6694]], "relaxed_in": "r²SCAN+rVV10", "starting_structure": "a guess, made by putting other elements into another crystal's structure, with its cell estimated from like compounds, by learned potentials and a fit to DFT's volumes"}, "values": {"mean_charges_e": {"Fr": 0.86, "As": 1.05, "Br": -0.52}, "charges_of_unlike_sites_e": {"Br1": -0.59, "Br2": -0.49}, "mean_basin_volumes_Å3": {"Fr": 41.2, "As": 16.1, "Br": 36.5}}, "ground_state": {"method": "r²SCAN+rVV10", "program": "our DFT code", "energy_above_hull_meV_per_atom": 0, "magnetic_order": "none"}, "run_times": {"this_property": ["Our DFT code, r²SCAN+rVV10 single point with Bader charges (14 atoms, 100 k-points): 78 s on 4 vCPUs (Intel Xeon)."]}}